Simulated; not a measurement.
{"formula": "BeS", "space_group": "R3m", "property": "a calculation that gave no result", "of": {"calculation": "the study of a defect", "settings": {"put": "Co", "on": "Be", "light": true}}, "method": {"name": "the study of a defect, for the crystal as relaxed in r²SCAN", "program": "VASP 6.6.1"}, "notes": ["The remaining notes are on the crystal's structure and ground state.", "The gap in r²SCAN is typically 20 to 30% too narrow, by our tests."], "structure": {"cell": {"a": 3.442, "c": 168.76}, "sites": [["Be", "3a", 0, 0, 0], ["Be", "3a", 0, 0, 0.0334], ["Be", "3a", 0, 0, 0.0668], ["Be", "3a", 0, 0, 0.1168], ["Be", "3a", 0, 0, 0.1668], ["Be", "3a", 0, 0, 0.2167], ["Be", "3a", 0, 0, 0.2667], ["Be", "3a", 0, 0, 0.3167], ["Be", "3a", 0, 0, 0.3834], ["Be", "3a", 0, 0, 0.4335], ["Be", "3a", 0, 0, 0.4834], ["Be", "3a", 0, 0, 0.5334], ["Be", "3a", 0, 0, 0.5834], ["Be", "3a", 0, 0, 0.6334], ["Be", "3a", 0, 0, 0.6834], ["Be", "3a", 0, 0, 0.7501], ["Be", "3a", 0, 0, 0.8001], ["Be", "3a", 0, 0, 0.8501], ["Be", "3a", 0, 0, 0.9001], ["Be", "3a", 0, 0, 0.95], ["S", "3a", 0, 0, 0.0125], ["S", "3a", 0, 0, 0.0459], ["S", "3a", 0, 0, 0.0793], ["S", "3a", 0, 0, 0.1293], ["S", "3a", 0, 0, 0.1793], ["S", "3a", 0, 0, 0.2292], ["S", "3a", 0, 0, 0.2792], ["S", "3a", 0, 0, 0.3292], ["S", "3a", 0, 0, 0.396], ["S", "3a", 0, 0, 0.446], ["S", "3a", 0, 0, 0.4959], ["S", "3a", 0, 0, 0.5459], ["S", "3a", 0, 0, 0.5959], ["S", "3a", 0, 0, 0.6458], ["S", "3a", 0, 0, 0.6959], ["S", "3a", 0, 0, 0.7626], ["S", "3a", 0, 0, 0.8126], ["S", "3a", 0, 0, 0.8626], ["S", "3a", 0, 0, 0.9126], ["S", "3a", 0, 0, 0.9625]], "relaxed_in": "r²SCAN", "starting_structure": "a guess, made by putting other elements into another crystal's structure, and relaxing or resizing it with learned potentials"}, "ground_state": {"method": "r²SCAN", "program": "our DFT code", "energy_above_hull_meV_per_atom": 0, "magnetic_order": "none"}, "notes_on_the_results": {"notes": ["It was stopped before it finished."]}, "run_times": {"this_calculation": ["Our DFT code, r²SCAN single point (40 atoms, 49 k-points): 8 s on 16 vCPUs (Intel Xeon).", "Our DFT code, r²SCAN DFPT Γ-point phonons, permittivity and Born charges with their ground state (40 atoms, 49 k-points, 240-point k-mesh for the field's response in a reduced basis): 77 min on 16 vCPUs (Intel Xeon).", "Our DFT code, HSE06 single point with band energies (40 atoms, 49 k-points, bands at 1 k-point): 2.0 min on 32 vCPUs (Intel Xeon).", "Our DFT code, r²SCAN single point with band energies (40 atoms, 100 k-points, bands at 4 k-points): 27 s on 16 vCPUs (Intel Xeon).", "pydefect, finite-size charge corrections, 4 runs: 9 to 14 s each on 4 vCPUs, summing to 46 s."]}}